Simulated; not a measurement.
{"film": "amorphous In–Zn oxide (In:Zn = 1:2)", "defect": "an added O₂ molecule", "series": "O₂ molecules in amorphous In–Zn oxide (In:Zn = 1:2), from site to site", "method": "Plane-wave PAW DFT in our DFT code, at the one k-point (¼, ¼, ¼) and at the film's own fixed lattice. r²SCAN found the structures, with the middle of a smooth cutoff at 330 eV in the searches and then at 540 eV. HSE06, DD-PBE0 and HISS are single points at those structures, at 510 eV. DD-PBE0 has 1/ε∞ = 0.249 of exact exchange, by the film's calculated ε∞, and HISS is a double range-separated hybrid. An even number of electrons was relaxed without spin, and then tested for a lower magnetic state in r²SCAN, but not in the hybrids. \"HSE06, relaxed\" is no single point, but has each structure converged again in HSE06. At each charge DFT relaxed starting structures about the site. Where a first round of those gave a form of the wanted sort, with an even number of electrons, a learned potential proposed more. The lowest form of that sort was taken, which needn't be the lowest in the cell. Where hops were searched, it then settled, step by step, into any lower minimum that it reaches with its charge kept, either over less than 0.2 eV or, if that minimum is no hop away, by a way no higher than its lowest hop. The film wasn't annealed about it. The two added O stay bonded: as a molecule at 0, a superoxide at −1 and a peroxide at −2. Unlike other even forms, the molecule was relaxed with spin, as a triplet, and has to keep at least 1.4 of its spin of 2 on its own atoms. Two separate added O may lie lower, and so may the charge −4, as two oxide ions. The first starts lay within about 3.5 Å of the chosen O, and were followed wherever they relaxed to. No dispersion correction was added, which would lower a molecule's energy in the film. Its turning and rattling are treated as harmonic vibrations, which is crude in a wide void. A hop moves the defect by over 1.5 Å, or changes which anions are bonded to each other. It keeps its charge all the way, and in r²SCAN has a barrier back of at least 0.15 eV. Ways on which the charge leaves for a band weren't aimed at, and don't count. A hop may only cross the void that it's in, and leaving that can take several times as much, so the lowest doesn't show how mobile it is. It starts beside its cell's widest void, so the barriers to leaving that are probably higher than those between narrower places. Only the triplet's moves to other voids were aimed at, and at most sites only to those in which the molecule has at least 1.6 of its spin. That shuts out narrow voids, and any where it shares its spin with the film's O. A way counts if it keeps 1.4 at every minimum, though it may have less at a saddle. Splitting, or bonding to the film's O as a singlet, may be easier. A hop's barrier is r²SCAN's highest saddle over the start, with no zero-point energy or correction for images. Where it has several, those within 0.1 eV of that one were tested too, and some lower ones, as where its prefactor is large. Its rate adds the waiting time over any of them that lengthens the wait by a quarter or more in some method. An untested one may still be the slowest. A rate is along that one way, and counts no time in any minimum but the start. A hop's end may fall further. A single hop may be undone, so these aren't the activation energies of diffusion. Climbing-image nudged elastic bands (NEBs) ran towards the likeliest neighbouring minima. A saddle was sought at each hump, and any that converged was relaxed down both sides, until saddles, or NEBs with no hump, joined the two ends, or a few rounds had run. The lowest hops found are given, with each sort of end in turn. Rates are from harmonic transition-state theory with quantum modes and no thermal expansion, times Skodje and Truhlar's tunnelling factor for a parabolic barrier. A prefactor is one saddle's rate divided by exp(−barrier/kT), so it includes the zero-point energy, which the barrier leaves out. Every method's rate has r²SCAN's prefactor, in which any other mode within 15 cm⁻¹ of zero counts as 15. The modes are the whole cell's, at the lower cutoff. Structures and charges are r²SCAN's. A way that was still unjoined after a few rounds of NEBs was dropped, unless those put it under every joined hop, in which case more were run. In, Ga and Zn count as bonded to O, F or N within 2.65, 2.35 and 2.5 Å, and to Cl within 0.35 more. Two anions are bonded within 2.1 Å, or 2.3 with Cl. A metal's count of O leaves out an added O₂. Its bond to O is broken or made if it passes that length by 0.15 Å on both sides.", "film's_making": "The film is modelled by 7 cubic, periodic and stoichiometric cells of 156 atoms, with no surface and no hydrogen of their own. A learned potential cooled each from a melt, at 10 K/ps from 1,900 to 700 K, at no pressure. 1 more of this film's cells was dropped for beginning to crystallise. r²SCAN relaxed the cells to zero pressure, though a cube keeps a shear stress of about 1 GPa, and aged them: it put a vacancy (neutral, and +2) or a proton at each O, or a hydride beside each metal atom, relaxed, undid that and relaxed again, and kept any form that was over 0.04 eV lower with no O–O or metal–metal bond. A wider search can still find lower ones. A sputtered or ALD film isn't made so, and its structure may differ.", "known_errors": "At 14 sites of seven such defects in two compositions, r²SCAN's search was repeated with about twice the starts and paths. Two, of F and Cl in an O's place, found lower starts and hadn't ended. Of the others' 14 lowest barriers, eight stayed within 0.05 eV, and six fell, by 3 to 23%, so a lower hop is often missed. Converged again in cells four times as large, in r²SCAN at the lower cutoff, 13 barriers moved by 0.06 eV (root mean square; 4% of their mean), and one of them by about 20%. Another, which moves 26 atoms, didn't converge there. At the same structures, 94 r²SCAN barriers, none of them O₂'s, differed in VASP by 0.05 eV (root mean square; 4% of their mean), and the oxide ion's by 9%. Against the RPA at the same structures, 131 barriers of F, Cl, N₂ and the oxide ion differed by 8% in r²SCAN, 4% in HSE06, 5% in DD-PBE0 and 14% in HISS (root mean squares, over their mean of 1.3 eV). These defects' prefactors weren't tested, and nor was the harmonic approximation.", "lab_check": "We know of no measured barrier or rate that is surely this defect's, so these values are unchecked.", "cell": {"atoms": "In24 Zn48 O84", "side_Å": 12.53, "film's_density_g/cm³": 6.17}, "site": "cell 2, site 121, an O that was chosen beside its cell's widest void", "charges": [{"charge": "0", "start": {"it_is": "a triplet O₂ molecule", "bonds": ["O–O at 1.223 Å"], "its_anions": [{"atom": "O", "its_metals_(and_how_many_O_each_has)": "none", "Bader_charge_e": -0.08, "spin": 0.88}, {"atom": "O", "its_metals_(and_how_many_O_each_has)": "Zn at 2.34 Å (4 O), Zn at 2.44 Å (4 O)", "Bader_charge_e": -0.16, "spin": 0.8}]}, "other_charges'_lowest_forms,_with_electrons_at_the_conduction_edge": {"−1": {"away_Å": 6.5, "over_this_start,_with_that_move_but_no_barrier_eV": {"r²SCAN": -0.22, "HSE06": -0.67, "DD-PBE0": -0.98, "HISS": -1.29, "HSE06, relaxed": -0.66}}, "−2": {"away_Å": 6.6, "over_this_start,_with_that_move_but_no_barrier_eV": {"r²SCAN": -0.32, "HSE06": -0.91, "DD-PBE0": -1.52, "HISS": -1.91, "HSE06, relaxed": -0.93}}}, "search": "12 relaxations at neighbouring places, 14 NEBs and 12 saddles, some of which may be the same", "hops": [{"hop": "O₂ moves to another place", "its_move_Å": 3.3, "saddles_on_the_way": 3, "film's_change": {"furthest_move": "O by 3.42 Å", "move_over_0.5_Å": "22 O, 15 Zn and 5 In", "bonds_broken": "5 In–O and 11 Zn–O", "bonds_made": "4 In–O and 15 Zn–O"}, "saddle": {"its_unstable_mode_moves_most": "O", "bonds": ["O–O at 1.229 Å"], "its_anions": [{"atom": "O", "its_metals_(and_how_many_O_each_has)": "Zn at 2.39 Å (4 O)", "Bader_charge_e": -0.12, "spin": 0.84}, {"atom": "O", "its_metals_(and_how_many_O_each_has)": "Zn at 2.43 Å (4 O), Zn at 2.49 Å (4 O)", "Bader_charge_e": -0.11, "spin": 0.85}], "moving_O's_metals": "Zn at 2.39 Å (4 O)", "atoms_within_3.5_Å_of_the_moving_O_xyz": "O 0.00 0.00 0.00; O -0.48 -0.95 -0.62; Zn -1.00 1.06 -1.90; Zn -0.93 0.98 2.13; O 0.15 2.28 -1.05; O 1.63 -1.92 0.08; O -1.40 -1.06 1.90; O -2.65 0.35 -1.00; In 0.80 -1.58 2.24; Zn 1.47 -1.74 -1.95; O 0.69 0.44 2.94; Zn -2.87 -0.75 0.71; O 0.99 -0.05 -2.89; O -1.80 2.42 1.26; O 2.93 1.25 1.18; In 2.19 2.64 -0.19", "imaginary_wavenumber_cm⁻¹": 91}, "end": {"it_is": "a triplet O₂ molecule", "bonds": ["O–O at 1.232 Å"], "its_anions": [{"atom": "O", "its_metals_(and_how_many_O_each_has)": "Zn at 2.23 Å (4 O)", "Bader_charge_e": -0.19, "spin": 0.77}, {"atom": "O", "its_metals_(and_how_many_O_each_has)": "none", "Bader_charge_e": -0.09, "spin": 0.85}]}, "end_over_the_start_eV": {"r²SCAN": 0.18, "HSE06": 0.06, "DD-PBE0": 0.06, "HISS": -0.02, "HSE06, relaxed": 0.05}, "barrier_eV": {"r²SCAN": 1.15, "HSE06": 1.07, "DD-PBE0": 1.07, "HISS": 1.12}, "barrier's_range_across_methods": {"eV": 0.08, "percent_of_their_mean": 7}, "zero-point_change_eV": -0.02, "rates": {"100 °C": {"prefactor_THz": 4.9, "log10_of_the_rate_per_second": {"r²SCAN": -2.8, "HSE06": -1.8, "DD-PBE0": -1.8, "HISS": -2.5}, "range_in_decades": 1.0}, "250 °C": {"prefactor_THz": 4.6, "log10_of_the_rate_per_second": {"r²SCAN": 1.6, "HSE06": 2.3, "DD-PBE0": 2.3, "HISS": 1.9}, "range_in_decades": 0.7}, "400 °C": {"prefactor_THz": 4.5, "log10_of_the_rate_per_second": {"r²SCAN": 4.1, "HSE06": 4.6, "DD-PBE0": 4.6, "HISS": 4.3}, "range_in_decades": 0.6}}, "notes": ["At the saddle, relaxing in HSE06 led to another structure, with a move of 0.8 Å, so that has no value.", "Much of the cell rearranges on the way, so its barrier and prefactor may depend strongly on the cell's size."]}], "notes": ["In r²SCAN, HSE06, DD-PBE0, HISS and relaxed HSE06, another charge's lowest form lies under the top of every hop that was found, so it may sooner change its charge in a film that has free electrons. Doing so in place may take more."]}], "note_on_the_runs": "A run of rough relaxations has up to four, with the time of all and the steps of the longest.", "run_times": ["rough r²SCAN relaxations of a search, in our DFT code, 3 runs (158 atoms): 1,199 to 2,297 s each on 8 vCPUs (Intel Xeon).", "rough r²SCAN bands, with their saddles and descents, in our DFT code, 14 runs (158 atoms): 346 to 6,403 s each on 8 vCPUs (AMD EPYC, Intel Xeon).", "r²SCAN saddle search and single point, in our DFT code (158 atoms): 475 s on 16 vCPUs (AMD EPYC).", "single points in HSE06, DD-PBE0, HISS, with the search for lower states, in our DFT code, 2 runs (158 atoms): 215 to 224 s each on one H100.", "HSE06 saddle search and single point, in our DFT code (158 atoms): 182 s on one H100.", "r²SCAN relaxation and single point, in our DFT code (158 atoms): 353 s on 16 vCPUs (AMD EPYC).", "HSE06 relaxation and single point, in our DFT code (158 atoms): 79 s on one H100.", "the whole cell's rough r²SCAN force constants, by finite differences, in our DFT code, 2 runs (158 atoms): 338 to 361 s each on one H100."]}